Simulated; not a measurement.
{"formula": "Ca2Sc2Ge2O", "space_group": "I4/mmm", "property": "phonon-limited electrical resistivity", "method": {"name": "An attempt at harmonic phonons and their coupling to the electrons by linear response in r²SCAN, without spin–orbit coupling, and then at the Boltzmann equation, whose result our own script scales to the converged plasma energy", "program": "dft"}, "notes": ["The DFT code relaxed the crystal again in r²SCAN, where its volume is the same. Linear response gave its harmonic phonons and their coupling to the electrons, on a mesh that stands for a supercell 12 Å wide. The electrons' smearing of 0.4 eV, with which the phonons were calculated, can hide a weak charge-density wave. For the sums over the Fermi surface, the phonons and their coupling were interpolated onto a much denser mesh."], "caution": "Some of these results are doubtful; see the notes after them.", "structure": {"cell": {"a": 4.316, "c": 15.479}, "sites": [["Ca", "4e", 0, 0, 0.172], ["Sc", "4c", 0, 0.5, 0], ["Ge", "4e", 0, 0, 0.375], ["O", "2a", 0, 0, 0]], "relaxed_in": "r²SCAN", "starting_structure": "a guess, made by putting other elements into another crystal's structure, and relaxing or resizing it with learned potentials"}, "values": {"resistivity_300K_microohm_cm": null}, "ground_state": {"method": "r²SCAN", "program": "dft", "energy_above_hull_meV_per_atom": 0, "magnetic_order": "none"}, "notes_on_the_results": {"notes": ["No value is given. It is a semimetal or a poor metal, with a plasma energy of 1.4 eV in r²SCAN, whose few carriers depend too much on the functional and the mesh.", "The run's numbers follow all the same. They may be far off.", "By the Boltzmann equation, phonons give a perfect crystal 58.0 μΩ cm at 300 K, as the inverse of its mean conductivity. It is 49.7 in the plane of a and b, and 87.2 along c.", "Carriers, in r²SCAN: a plasma energy of 1.42 eV, 0.10 states per eV per atom at the Fermi level, and a root mean square speed of 0.40 × 10⁶ m/s. The plasma energy is a root mean square over directions. It is 1.55 in the plane of a and b, and 1.11 along c.", "Scattering: λ = 0.11, and λ_tr = 0.11 with each collision counted by how much it turns the current. Half of λ_tr comes from phonons under 21.9 meV. The lifetime, by Drude's formula, is 41.8 fs.", "In μΩ cm, the resistivity is 1207 λ_tr over the square of the plasma energy in eV, times 0.91 for how fully 300 K excites the phonons, and times 0.97 for the rest: the current favours the states that scatter least, and the bands change within kT of the Fermi level. With only the temperature and the phonons' excitation changed, as in Ziman's formula, it rises by 0.393% per K at 300 K, and falls to 6.64 μΩ cm at 77 K, where that formula errs high. Half of the resistivity at 77 K comes from phonons under 20.4 meV.", "The mean free path, weighted by the current, is 23.0 nm. A square wire 8 nm wide along a, the best of three directions at right angles, would have 115 μΩ cm, if its walls scatter every electron diffusely. Wires in other directions may differ: in our two tests on cubic metals, they gave up to 7% more in NiAl, and about twice as much in ReO₃.", "By Drude's formula, the resistivity is scaled from the plasma energy on the Fermi surface's mesh to the converged one. The mean free path isn't scaled, and its change with the mesh isn't given. With an eighth of the points on the mesh for the Fermi surface, the resistivity comes out 2% lower, and changes by up to 3% along single directions, and the wire's differs by 1%. The full mesh's density of states is within 3% of the converged one. The phonons' own mesh wasn't refined. The phonons were calculated directly at none of the wavevectors that would double the primitive cell, so an instability there could be missed.", "The remaining notes are on the crystal's structure and ground state.", "The ground state's bands, in r²SCAN, touch or overlap only slightly, and that functional can close a real gap."], "on_the_method": {"known_error": "In our tests it gave 0.35 to 1.6 times the measured resistivities of 37 compounds, and typically 0.85 times. Those runs had passed the checks that this one failed."}}, "run_times": {"this_property": ["r²SCAN single point, 2 runs (7 atoms): 7 s (64 k-points) and 23 s (800 k-points) on 4 vCPUs (Intel Xeon).", "r²SCAN relaxation (7 atoms, 288 k-points, 2 steps): 17 s on 4 vCPUs (Intel Xeon).", "r²SCAN DFPT electron–phonon coupling with its ground state, Boltzmann resistivity and Eliashberg equations (7 atoms, 243 k-points, 9-point q-mesh, 4,608-point fine k- and q-mesh): 66 min on 16 vCPUs (Intel Xeon).", "Together these used 18 vCPU-hours."]}}